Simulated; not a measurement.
{"formula": "RaBe2N2", "space_group": "I4/mcm", "property": "effective masses", "method": {"name": "r²SCAN without spin–orbit coupling or phonons, as the bare bands' conductivity masses, averaged over each edge's carriers at 300 K", "program": "The DFT code and BoltzTraP2 26.3.1", "known_error": "In our tests against HSE06 with spin–orbit coupling, r²SCAN's mean masses were 8% off for the electrons of 12 semiconductors and 13% off for the holes of nine, which were mostly too light."}, "notes": ["A carrier's mass is the harmonic mean over directions.", "The distance to the next band is the least at one k-point, among the states within 0.1 eV of the edge.", "Spin–orbit coupling on its heavy atoms can change the masses markedly.", "Values are capped at 50 mₑ. A heavier mass is only rough, and the interpolation's noise can make it far too light.", "Coordinates of k are in the reciprocal axes of the conventional cell.", "The remaining notes are on the crystal's structure and ground state.", "Nearly all the compounds of Ra from which the hull is built are copies of like elements' compounds, so a missing competing phase is likelier than usual.", "The gap in r²SCAN is typically 20 to 30% too narrow, by our tests."], "caution": "Some of these results are doubtful; see the notes after them.", "structure": {"cell": {"a": 5.671, "c": 8.864}, "sites": [["Ra", "4a", 0, 0, 0.25], ["Be", "8h", 0.1289, 0.6289, 0], ["N", "8h", 0.3346, 0.8346, 0]], "relaxed_in": "r²SCAN", "starting_structure": "a guess, made by putting other elements into another crystal's structure, with its cell estimated from like compounds, by learned potentials and a fit to DFT's volumes"}, "values": {"electron_mass_mₑ": 0.33, "electron_masses_by_direction_mₑ": {"in the ab plane": 0.39, "along c": 0.25}, "electron_density_of_states_mass_mₑ": 0.33, "effective_density_of_conduction_states_at_300_K_per_cm3": 4.7e+18, "conduction_bottom_at": "Γ", "distance_to_the_next_conduction_band_eV": 1.04, "hole_mass_mₑ": 2.1, "hole_masses_by_direction_mₑ": {"in the ab plane": 1.4, "along c": "over 50"}, "hole_density_of_states_mass_mₑ": 10, "effective_density_of_valence_states_at_300_K_per_cm3": 8.2e+20, "valence_top_at": "near k = (0.09, 0.09, 1)", "distance_to_the_next_valence_band_eV": 0.02}, "ground_state": {"method": "r²SCAN", "program": "dft", "energy_above_hull_meV_per_atom": 0, "magnetic_order": "none"}, "notes_on_the_results": {"notes": ["The valence band comes within 0.02 eV of its top at a point near k = (0.1, 0.1, 0.46) too.", "Holes, whose edge lies at a point near k = (0.09, 0.09, 1): 1.43 mₑ in the ab plane and 57 along c, with a harmonic mean of 2.12. Their band comes within 0.02 eV of that edge at a point near k = (0.1, 0.1, 0.46). Their density-of-states mass, with all bands and valleys, is 10.2 mₑ. At the edge's own wavevector, the next band lies 0.46 eV lower. Among the states within 0.1 eV of the edge, that vertical distance falls to about 0.02 eV.", "HSE06 puts the valence top at Γ, so the holes' masses may differ from these.", "With spin–orbit coupling the valence top is at Γ, so the holes' masses may differ from these."]}, "run_times": {"this_property": ["r²SCAN single point with band energies, 3 runs (10 atoms, 75 k-points): from 5 s (bands at 1 k-point) to 9 s (bands at 56 k-points) on 4 vCPUs (Intel Xeon), summing to 23 s.", "r²SCAN single point with band energies, 4 runs (10 atoms, 75 k-points): from 5 s (bands at 320 k-points) to 11 s (bands at 258 k-points) on 16 vCPUs, summing to 33 s.", "BoltzTraP2, band interpolation and Boltzmann transport (10 atoms, 6 bands, 560 irreducible k-points): 18 s on 4 vCPUs (AMD EPYC).", "Together these used 12 vCPU-minutes."]}}